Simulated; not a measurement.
{"series": "Paramagnetic pairs with B on a site of Si in SiGe, ordered as zinc blende (the real alloy is random), at the charge -1", "what_changes": "its partner (a small v is a vacancy)", "about": "These values are gathered from the members' own records, and the series may have further members that aren't given here. A pair of members is compared in the methods that have both. The methods disagree on it if two put it in opposite orders, each by more than any stated margin, and it's otherwise too close to tell if one is within that margin. Signs are counted likewise. A percentage is null where the mean size is within the margin. Agreement between methods doesn't show that they're right.", "quantities": [{"quantity": "the principal hyperfine coupling of ⁷³Ge, for the shell and along the axis where it's largest in HSE06, in MHz", "methods_and_checks": ["These are calculated by DFT in VASP, in HSE06, a dielectric-dependent PBE0, r²SCAN and PBEsol, all at HSE06's static structure, with no spin–orbit coupling. Even in the hybrids, a small isotropic part can be off by tens of per cent or more for that reason, as each record's tests on radicals show. Each cell has one k-point. For the same spin density a coupling goes as 1/S. Against measured couplings, HSE06's median error in size was 7% for nuclei other than transition-metal guests' own, which passed our check, and 39% for those, which missed it: d³ and d⁵ ions were too small, and the d⁷ and d⁸ ions of Co, Ni and Cu too large."], "members": [{"member": "F_i, S = 1/2", "note": "never the lowest charge; its spin is spread widely", "HSE06": -87.3, "DD-PBE0": -76.3, "r²SCAN": -84.0, "PBEsol": -67.1}, {"member": "v_Si, S = 1", "HSE06": -125.0, "DD-PBE0": -109.0, "r²SCAN": -116.0, "PBEsol": -94.9}], "agreement": {"margin": 1.0, "all methods": {"on_each_member's_sign": {"agree": 2, "disagree": 0}, "on_each_pair's_order": {"agree": 1, "disagree": 0}}, "DD-PBE0 against HSE06": {"on_each_member's_sign": {"agree": 2, "disagree": 0}, "on_each_pair's_order": {"agree": 1, "disagree": 0}, "mean_difference": 13.5, "mean_absolute_difference_as_percent_of_the_mean_size": 12.7, "mean_absolute_difference_in_changes_between_members_as_percent_of_their_mean_size": 13.3}, "r²SCAN against HSE06": {"on_each_member's_sign": {"agree": 2, "disagree": 0}, "on_each_pair's_order": {"agree": 1, "disagree": 0}, "mean_difference": 6.15, "mean_absolute_difference_as_percent_of_the_mean_size": 5.8, "mean_absolute_difference_in_changes_between_members_as_percent_of_their_mean_size": 15.1}, "PBEsol against HSE06": {"on_each_member's_sign": {"agree": 2, "disagree": 0}, "on_each_pair's_order": {"agree": 1, "disagree": 0}, "mean_difference": 25.1, "mean_absolute_difference_as_percent_of_the_mean_size": 23.7, "mean_absolute_difference_in_changes_between_members_as_percent_of_their_mean_size": 26.3}}}, {"quantity": "the principal hyperfine coupling of ²⁹Si, for the shell and along the axis where it's largest in HSE06, in MHz", "methods_and_checks": ["These are calculated by DFT in VASP, in HSE06, a dielectric-dependent PBE0, r²SCAN and PBEsol, all at HSE06's static structure, with no spin–orbit coupling. Even in the hybrids, a small isotropic part can be off by tens of per cent or more for that reason, as each record's tests on radicals show. Each cell has one k-point. For the same spin density a coupling goes as 1/S. Against measured couplings, HSE06's median error in size was 7% for nuclei other than transition-metal guests' own, which passed our check, and 39% for those, which missed it: d³ and d⁵ ions were too small, and the d⁷ and d⁸ ions of Co, Ni and Cu too large."], "members": [{"member": "F_i, S = 1/2", "note": "never the lowest charge; its spin is spread widely. In PBEsol this coupling differs between the one k-point and a mesh by 19% of the larger.", "HSE06": -76.4, "DD-PBE0": -73.4, "r²SCAN": -77.7, "PBEsol": -64.4}, {"member": "v_Si, S = 1", "note": "In PBEsol this coupling differs between the one k-point and a mesh by 20% of the larger.", "HSE06": -19.8, "DD-PBE0": -18.4, "r²SCAN": -21.7, "PBEsol": -16.8}], "agreement": {"margin": 1.0, "all methods": {"on_each_member's_sign": {"agree": 2, "disagree": 0}, "on_each_pair's_order": {"agree": 1, "disagree": 0}}, "DD-PBE0 against HSE06": {"on_each_member's_sign": {"agree": 2, "disagree": 0}, "on_each_pair's_order": {"agree": 1, "disagree": 0}, "mean_difference": 2.2, "mean_absolute_difference_as_percent_of_the_mean_size": 4.6, "mean_absolute_difference_in_changes_between_members_as_percent_of_their_mean_size": 2.8}, "r²SCAN against HSE06": {"on_each_member's_sign": {"agree": 2, "disagree": 0}, "on_each_pair's_order": {"agree": 1, "disagree": 0}, "mean_difference": -1.6, "mean_absolute_difference_as_percent_of_the_mean_size": 3.3, "mean_absolute_difference_in_changes_between_members_as_percent_of_their_mean_size": 1.1}, "PBEsol against HSE06": {"on_each_member's_sign": {"agree": 2, "disagree": 0}, "on_each_pair's_order": {"agree": 1, "disagree": 0}, "mean_difference": 7.5, "mean_absolute_difference_as_percent_of_the_mean_size": 15.6, "mean_absolute_difference_in_changes_between_members_as_percent_of_their_mean_size": 15.9}}}]}